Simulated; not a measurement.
{"formula": "NaTa2Te4", "space_group": "C2/m", "property": "Bader charges", "method": {"name": "r²SCAN+rVV10, with Bader's analysis of the density", "program": "our DFT code", "known_error": "In our tests on over 100 crystals, our DFT code's and VASP's mean charges of an element differed by 0.01 e in the median, and by about 0.3 e at most, in perchlorates, where our DFT code's match a calculation with all the electrons."}, "notes": ["Sites are numbered by element in the order of the structure's list, and are given only where an element's atoms differ by 0.05 e or more.", "A Bader charge is not an oxidation state: in a salt it's usually smaller, and in an alloy it also counts how the atoms share the space.", "Our own script averages the atoms' charges, and gives any maximum of the density on a bond between two like atoms of a non-metal or metalloid to those atoms.", "Electrons between the atoms, as in an electride, count as an atom's unless the density has a maximum there.", "The values leave out spin–orbit coupling."], "structure": {"cell": {"a": 16.602, "b": 3.597, "c": 6.644, "beta": 108.91}, "sites": [["Na", "2a", 0, 0, 0], ["Ta", "4i", 0.2542, 0, 0.3202], ["Te", "4i", 0.1178, 0, 0.478], ["Te", "4i", 0.3432, 0, 1.0058]], "relaxed_in": "r²SCAN+rVV10", "starting_structure": "a guess, made by putting other elements into another crystal's structure, and relaxing or resizing it with learned potentials"}, "values": {"mean_charges_e": {"Na": 0.83, "Ta": 1.13, "Te": -0.77}, "charges_of_unlike_sites_e": {"Te1": -0.74, "Te2": -0.81}, "mean_basin_volumes_Å3": {"Na": 10.1, "Ta": 16.0, "Te": 36.4}}, "ground_state": {"method": "r²SCAN+rVV10", "program": "our DFT code", "energy_above_hull_meV_per_atom": 0, "magnetic_order": "none"}, "run_times": {"this_property": ["Our DFT code, r²SCAN+rVV10 single point with Bader charges (7 atoms, 512 k-points): 18 s on 16 vCPUs (Intel Xeon)."]}}